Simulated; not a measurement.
{"property": "how strain changes a point defect's energies", "host": "silicon", "formula": "Si", "defect": "Ga on a site of Si paired with an interstitial Co", "symbol": "Ga_Si–Co_i", "method": "Plane-wave PAW DFT, in a supercell of 256 sites with one k-point away from Γ, Gaussian smearing of 0.01 eV and no symmetry, at 0 K and without vibrations, dispersion or spin–orbit coupling. Each charge starts from its own lowest site, structure and spin, which a search of many sites, rebonded shapes and random moves had found in r²SCAN and HSE06, without strain and with an older build. HSE06 relaxed the atoms to 0.005 eV/Å without strain, and to 0.01 at each strain of the series. DD-r²SCAN and r²SCAN each moved the atoms again, without strain. Each method has its own lattice and elastic constants, and its cutoff's middle is 390 eV in HSE06, 570 eV in DD-r²SCAN and 570 eV in r²SCAN. DD-r²SCAN is a dielectric-dependent global hybrid on r²SCAN, whose 8.5% of exact exchange is the inverse of r²SCAN's optical permittivity. G₀W₀ gives only the slope of the host's gap, on r²SCAN's orbitals and lattice and among 6×6×6 k-points, and warned that its gap or screening isn't converged. Each relaxed cell was searched for lower electronic states, with an open shell's net spin held. A strained one starts from the unstrained structure and magnetic order, so another form may come lower under strain. Dipoles come from the stress less the perfect supercell's, averaged over the defect's own symmetry.", "known_error": "Against measurements, and as a share of their mean size, HSE06 missed the volumes of 12 dopants in Si, Ge, GaAs and diamond by 20% on average, the pressure shifts of 16 levels in Si, Ge, GaAs and InP by 19%, and the traceless dipoles of 6 defects in Si and diamond by 26%, with every clear sign right. Most of those levels' shifts are largely the band's own. No other host was checked, and so no oxide or nitride.", "definitions": "Strain and stress are positive in tension. The conventional cell's a lies along x and its b in the plane of x and y, and tensors are listed as xx, yy, zz, yz, xz and xy. The elastic dipole is minus the formation energy's slope in the strain, with the atoms' chemical potentials fixed. The relaxation volume is that energy's slope in the pressure, where 1 Å³ is 6.24 meV/GPa. It's the crystal's change of volume at a fixed number of sites. An atom's listed neighbours are only its nearest, and may leave out bonds that are over about a tenth longer. Under biaxial strain the crystal is a film on the named plane with a free face, and under uniaxial stress a bar along the named direction with free sides, both by linear elasticity. Slopes are for the printed orientation under each equivalent plane or direction. The series takes at each sign the one that lowers the energy most, as if the defect could turn.", "notes": [], "host_crystal": {"space_group": "Fd-3m", "a_b_c_Å": {"HSE06": [5.439, 5.439, 5.439], "DD-r²SCAN": [5.438, 5.438, 5.438], "r²SCAN": [5.444, 5.444, 5.444]}, "volume_per_atom_Å3": {"HSE06": 20.11, "DD-r²SCAN": 20.1, "r²SCAN": 20.17}, "bulk_modulus_GPa": {"HSE06": 98, "DD-r²SCAN": 99, "r²SCAN": 97}, "elastic_constants_in_HSE06_GPa": {"C11": 169, "C12": 63, "C44": 81}, "band_gap_eV": {"HSE06": 1.14, "DD-r²SCAN": 1.13, "r²SCAN": 0.77}, "gap_under_pressure_meV_per_GPa": {"HSE06": -17.8, "DD-r²SCAN": -17.0, "r²SCAN": -17.7, "G₀W₀": -15.4}}, "states": [{"charge": 0, "net_spin_μB": 2, "structure_in_HSE06": {"point_group_within_0.04_Å": "3m", "in_words": "One Co lies between the sites, with 1 Ga at 2.44 Å, 3 Si at 2.45 Å and 6 Si at 2.72 to 2.75 Å. One Ga has 4 Si at 2.34 to 2.45 Å and 1 Co at 2.44 Å, and lies on a site of Si, which in the perfect crystal has 4 neighbours at a mean 2.35 Å. The largest moments, in μB, are 1.77 on Co.", "nearest_atoms_Å": ["Co -0.70 0.70 0.70", "Ga 0.70 -0.70 -0.70", "Si 2.06 -2.06 -2.06", "Si -2.13 2.13 -0.69", "Si -2.13 -0.69 2.13", "Si 0.69 2.13 2.13", "Si 2.01 0.76 0.76", "Si -0.76 0.76 -2.01", "Si -0.76 -2.01 0.76", "Si -3.45 0.72 0.73", "Si -0.73 0.72 3.45", "Si -0.73 3.45 0.73"]}, "Bader_charges_and_volumes_in_HSE06": "Co +0.28 e and 12.7 Å³; Ga +0.20 e and 17.6 Å³", "elastic_dipole_eV": {"HSE06": [4.2, 4.2, 4.2, 0.4, -0.4, -0.4], "DD-r²SCAN": [3.4, 3.4, 3.4, 0.4, -0.4, -0.4], "r²SCAN": [2.8, 2.8, 2.8, 0.5, -0.5, -0.5]}, "relaxation_volume_Å3": {"HSE06": 6.8, "DD-r²SCAN": 5.5, "r²SCAN": 4.6}, "slopes_of_the_formation_energy": {"meV_per_%_of_biaxial_strain": {"(0 0 1), (0 1 0), (1 0 0)": {"HSE06": -53, "DD-r²SCAN": -43, "r²SCAN": -35}}, "meV_per_%_of_strain_under_uniaxial_stress": {"[1 1 0], [1 0 1], [0 1 -1]": {"HSE06": -20, "DD-r²SCAN": -16, "r²SCAN": -12}, "[1 -1 0], [1 0 -1], [0 1 1]": {"HSE06": -29, "DD-r²SCAN": -24, "r²SCAN": -21}}}}], "agreement_of_the_methods": "Each of the defect's volumes and slopes has 3 methods. Of the 4 that aren't close to zero, they agree on every sign, and their range is a median 33% of the largest size.", "series_in_HSE06": {"hydrostatic_pressure": {"volume_change_%": [-1.5, 0.0, 1.5], "pressure_GPa": [1.52, 0.0, -1.42], "band_gap_eV": [1.109, 1.136, 1.162], "charge_0": {"change_in_formation_energy_meV": [64, 0, -62], "mean_distance_from_Co_to_its_1_nearest_Ga_Å": [2.43, 2.438, 2.445], "mean_distance_from_Ga_to_its_4_nearest_Si_Å": [2.409, 2.421, 2.433]}}, "biaxial_strain_on_(0 0 1)_unless_another_is_named": {"strain_%": [-2.0, -1.0, 0.0, 1.0, 2.0], "stress_GPa": [-3.92, -1.9, 0.0, 1.8, 3.49], "volume_change_per_unit_strain": 1.26, "band_gap_eV": [0.89, 1.015, 1.136, 0.965, 0.799], "charge_0": {"change_in_formation_energy_meV": [104, 52, 0, -53, -106], "mean_distance_from_Co_to_its_1_nearest_Ga_Å": [2.426, 2.432, 2.438, 2.444, 2.449], "mean_distance_from_Ga_to_its_4_nearest_Si_Å": [2.401, 2.411, 2.421, 2.431, 2.442]}}, "uniaxial_stress_along_[1 1 0]_unless_another_is_named": {"strain_%": [-1.0, 0.0, 1.0], "stress_GPa": [-1.76, 0.0, 1.7], "volume_change_per_unit_strain": 0.59, "band_gap_eV": [1.027, 1.136, 1.048], "charge_0": {"direction": ["[1 1 0]", null, "[1 -1 0]"], "change_in_formation_energy_meV": [20, 0, -28], "mean_distance_from_Co_to_its_1_nearest_Ga_Å": [2.438, 2.438, 2.445], "mean_distance_from_Ga_to_its_4_nearest_Si_Å": [2.417, 2.421, 2.426]}}}, "run_times": ["HSE06 relaxation and search for lower states of the perfect supercell, in the DFT code (256 atoms): 30 s on one H200.", "HSE06 relaxation and search for lower states, in the DFT code (257 atoms): 57 s on one H100.", "HSE06 relaxations and searches for lower states under strain of the perfect supercell, in the DFT code, 2 runs (256 atoms): 59 to 105 s each on one H100.", "HSE06 relaxations and searches for lower states under strain of the perfect supercell, in the DFT code, 2 runs (256 atoms): 61 to 65 s each on one H200.", "HSE06 relaxations and searches for lower states under strain, in the DFT code (257 atoms): 350 s on one H100.", "DD-r²SCAN relaxation and search for lower states of the perfect supercell, in the DFT code (256 atoms): 62 s on one H200.", "DD-r²SCAN relaxation and search for lower states, in the DFT code (257 atoms): 81 s on one H100.", "r²SCAN relaxation and search for lower states of the perfect supercell, in the DFT code (256 atoms): 229 s on 16 vCPUs (AMD EPYC).", "r²SCAN relaxation and search for lower states, in the DFT code (257 atoms): 768 s on 16 vCPUs (Intel Xeon)."]}